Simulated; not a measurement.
{"material": "Fm-3m Co(100) on P4/nmm Ba₂OTe(001)", "family": "metals on semiconductors and insulators", "design": {"substrate": "Ba2OTe", "film": "Co Fm-3m", "fit": 1}, "method": "One abrupt interface between two stoichiometric slabs in vacuum, at 0 K, with the film strained to the substrate. Indices are on the axes of each space group's standard setting. Each crystal was relaxed beforehand in r²SCAN+rVV10 in VASP. The learned potential PET-MAD ranked its faces and endings, and with D3 chose the arrangement, and but for magnetic metals and some other magnets set the film's thinning and inner displacements and each slab's far face, which DFT holds as they are. r²SCAN+rVV10 in our DFT code (PAW, 480 eV, dipole correction) relaxed up to 6 Å on each side of the interface, and the same atoms of each slab alone, for up to three pairs of endings. The values are those of the pair with the highest work of separation less the cost of its two cuts, which is the potential's less what the bare slabs gain in DFT. Band edges are those of the unstrained bulk crystals in HSE06, plus any spin–orbit shift from r²SCAN in VASP, lined up by the atoms' potentials in each slab's middle, and followed to the interface along any field there.", "check_against_measurements": {"summary": "The barriers were compared with published measurements on 249 pairs, whatever face was measured and with a pair's two barriers related by its measured gap, and were 0.45 eV off for electrons and 0.53 for holes (root mean square), with the largest misses on wide gaps. Their differences between two substrates under one metal beat predicting none, though for electrons only narrowly without the gaps of over 5 eV, but those between two metals on one substrate didn't: they were 0.44 eV off against 0.38, though 70% of those measured at 0.2 eV or more had the right sign. The works were compared with those of 62 pairs, mostly from liquid drops on ceramics or glass and then raised by 28% (the median by which the solid metals' calculated surface energies exceed their liquids' measured surface tensions), and were 0.76 J/m² too high on average, most of all on nitrides, SiC and diamond, and their differences were worse than predicting none (1.04 against 0.54 J/m²). The dipole is unchecked. Where two metals' barriers were calculated to differ by 0.65 eV or more, the measured difference was typically a third of that, so a ranking of metals is the calculation's, and may not hold in real contacts. The 25 electron barriers that were calculated at 0.6 eV or less, with 1.5 eV or more for holes, were 0.5 eV too low on average. About a fifth of the library was added after this comparison: most of its magnets, ordered alloys and semimetals, every crystal of over 24 atoms, and those with Pr, Nd or a noble gas. Eleven electron barriers with those metals, seven of them Cr's, were then 0.77 eV off, or 0.43 without Cr on BN, which was 2.2 eV too low. Three more were stopped unfinished.", "properties": {"electron barrier": {"bar": "missed, with an error in a change of substrate of 0.63 eV, against a bar of 0.40 and 1.31 for predicting no change", "least_change_taken_as_resolved": "0.65 eV"}, "hole barrier": {"bar": "missed, with an error in a change of substrate of 0.80 eV, against a bar of 0.40 and 1.71 for predicting no change", "least_change_taken_as_resolved": "0.8 eV"}}, "failed": {"a barrier's change between two metals on one substrate": "an error of 0.44 eV, against a bar of 0.40 and 0.38 for predicting no change", "work of separation": "an error in a change of 1.04 J/m², against a bar of 0.45 and 0.54 for predicting no change"}}, "warnings": ["Nothing tests how far the two crystals would react in time, or whether this interface could be grown. Other faces, endings or oxygen contents can give very different values."], "caution": "Some of these results are doubtful; see the notes after them.", "substrate": {"formula": "Ba2OTe", "space_group": "P4/nmm", "lattice_lengths_A": [5.042, 5.042, 9.982], "face": "(001)", "cells_in_the_ending": 1, "outer_planes_before_relaxing": "Ba, Te at 0.4 Å, O at 2.4 Å", "on_the_relaxed_bare_face": "each element's outermost atom lies at a depth of 0.0 Å for Ba, 0.3 Å for Te and 2.4 Å for O", "hse06_gap_eV": 2.42, "r2scan_rvv10_gap_without_spin_orbit_coupling_eV": 2.1, "spin_orbit_coupling_included": true, "bare_ionisation_energy_eV": 4.45, "bare_electron_affinity_eV": 2.03}, "film": {"formula": "Co", "space_group": "Fm-3m", "lattice_lengths_A": [3.502, 3.502, 3.502], "face": "(100)", "cells_in_the_ending": 1, "outer_planes_before_relaxing": "Co, Co at 1.8 Å", "note": "The lattice lengths are the unstrained crystal's, and the bare levels the strained film's.", "bare_work_function_eV": 4.41}, "fit": "4 cells of Co(100) on 1 of Ba₂OTe(001), with [01-1] along [100], in 25.4 Å² and 44 atoms; the film is strained by +1.8% and +1.8% in the plane and −2.0% along its normal", "values": {"electron_barrier_eV": -0.02, "hole_barrier_eV": 2.44, "work_of_separation_J_per_m2": 0.83, "shortest_distance_across_A": 3.06, "interface_dipole_eV": 2.4}, "standard_errors": {"electron_barrier_eV": 0.2, "hole_barrier_eV": 0.2, "interface_dipole_eV": 0.2}, "definitions": {"electron_barrier_eV": "The substrate's conduction edge less the Fermi level.", "hole_barrier_eV": "The Fermi level less the substrate's valence edge.", "work_of_separation_J_per_m2": "The energy to part the interface into two relaxed slabs, with the film still strained.", "shortest_distance_across_A": "The shortest distance between an atom of the substrate and one of the film.", "interface_dipole_eV": "How far joining raises the film's levels against the substrate's, from where a common vacuum level puts them.", "standard_errors": "Rough allowances for tied endings, a field in a slab, charge in r²SCAN's bands or a semimetal's gap on the k-mesh. They aren't statistical, and leave out the method's own error."}, "search": ["the learned potential PET-MAD, with D3's dispersion, relaxed 32 placings, and has a work of separation of 1.42 J/m² for this one", "Ba₂OTe ends, before relaxing and in one cell of its face, in Ba, Te at 0.4 Å, O at 2.4 Å", "the potential has no spin, and was given Ni in place of Co", "in the search, ferromagnetic Co kept its bulk's structure throughout"], "other_endings": [], "bonding": "shortest distance across 3.06 Å (Co–Te, the film's atom first); contacts within 1.17 times their covalent radii and 0.7 Å of both atoms' shortest: Co–Te 11.8 per nm² at 3.06–3.09 Å, Co–Ba 15.7 per nm² at 3.18–3.21 Å", "structure": {"cell_A": [[5.042, 0.0, 0.0], [0.0, 5.042, 0.0], [0.0, 0.0, 43.2]], "symbols": "Ba Te O Ba Ba O Te Ba Ba Te O Ba Ba O Te Ba Co Co Co Co Co Co Co Co Co Co Co Co Co Co Co Co Co Co Co Co Co Co Co Co Co Co Co Co", "substrate_atoms": 16, "positions_from_the_learned_potential_A": [[0.0, 2.52, 7.02], [2.52, 0.0, 7.34], [0.0, 2.53, 9.4], [5.04, 5.04, 10.3], [2.51, 2.52, 10.3], [2.52, 0.0, 11.18], [0.0, 2.52, 13.27], [2.52, 0.0, 13.62], [0.0, 2.52, 16.93], [2.52, 0.0, 17.29], [0.0, 2.52, 19.37], [0.01, 0.0, 20.16], [2.52, 2.52, 20.18], [2.53, 5.03, 20.99], [0.06, 2.47, 23.93], [2.57, 4.99, 23.49], [3.84, 3.73, 36.18], [0.05, 2.47, 34.46], [3.84, 3.73, 32.75], [0.05, 2.47, 31.03], [3.84, 3.73, 29.31], [0.05, 2.47, 27.6], [3.84, 3.73, 25.88], [1.32, 3.73, 36.18], [2.58, 2.47, 34.46], [1.32, 3.73, 32.75], [2.58, 2.47, 31.03], [1.32, 3.73, 29.31], [2.58, 2.47, 27.6], [1.32, 3.73, 25.88], [3.84, 1.21, 36.18], [0.05, 4.99, 34.46], [3.84, 1.21, 32.75], [0.05, 4.99, 31.03], [3.84, 1.21, 29.31], [0.05, 4.99, 27.6], [3.84, 1.21, 25.88], [1.32, 1.21, 36.18], [2.58, 4.99, 34.46], [1.32, 1.21, 32.75], [2.58, 4.99, 31.03], [1.32, 1.21, 29.31], [2.58, 4.99, 27.6], [1.32, 1.21, 25.88]], "relaxed_positions_A": [[0.0, 2.52, 7.02], [2.52, 0.0, 7.34], [0.0, 2.53, 9.4], [5.04, 5.04, 10.3], [2.51, 2.52, 10.3], [2.52, 0.0, 11.18], [0.0, 2.52, 13.27], [2.52, 0.0, 13.62], [0.0, 2.52, 16.93], [2.52, 0.0, 17.29], [0.0, 2.52, 19.37], [0.01, -0.0, 20.2], [2.53, 2.51, 20.2], [2.54, 5.03, 20.96], [0.03, 2.49, 23.48], [2.55, 5.01, 23.43], [3.84, 3.73, 36.25], [0.06, 2.47, 34.53], [3.84, 3.73, 32.82], [0.06, 2.47, 31.1], [3.83, 3.74, 29.4], [0.05, 2.47, 27.76], [3.88, 3.69, 26.04], [1.32, 3.73, 36.25], [2.58, 2.47, 34.53], [1.32, 3.73, 32.82], [2.58, 2.47, 31.1], [1.33, 3.74, 29.4], [2.58, 2.47, 27.69], [1.28, 3.69, 26.04], [3.84, 1.21, 36.25], [0.06, 4.99, 34.53], [3.84, 1.21, 32.82], [0.06, 4.99, 31.1], [3.83, 1.2, 29.4], [0.05, 4.99, 27.69], [3.88, 1.25, 26.04], [1.32, 1.21, 36.25], [2.58, 4.99, 34.53], [1.32, 1.21, 32.82], [2.58, 4.99, 31.1], [1.33, 1.2, 29.4], [2.58, 4.99, 27.63], [1.28, 1.25, 26.05]], "largest_force_eV_per_A": 0.047}, "notes_on_the_results": {"known_limit": "Against measurements of liquid metals on crystals with a gap, this method's works of separation did worse than predicting no change. They are those of ideal, clean faces, and can be many times the measured ones, above all on diamond, SiC and nitrides. ", "warnings": ["The Fermi level has reached r²SCAN's own conduction band, whose carriers hold it back, so the barriers are less sure. The edges are read just behind the relaxed atoms.", "A negative barrier's size isn't reliable, since the edges were corrected after the charge had settled, and the k-mesh misses the band's extremum. It means that there is little or no barrier, and that the other is about the gap."]}, "run_times": ["structure search with the learned potential PET-MAD and D3 (44 atoms): 77 s on 16 vCPUs (AMD EPYC).", "r²SCAN+rVV10 potentials and edges of a bulk crystal in our DFT code (8 atoms): 6 s on 16 vCPUs (AMD EPYC).", "HSE06 band edges of a bulk crystal in our DFT code (8 atoms): 8 s on 16 vCPUs (AMD EPYC).", "r²SCAN+rVV10 relaxation of a slab in our DFT code, 3 runs (16 to 44 atoms): 14 to 287 s each on 16 vCPUs (AMD EPYC).", "r²SCAN+rVV10 single point of a slab in our DFT code, 3 runs (16 to 44 atoms): 12 to 213 s each on 16 vCPUs (AMD EPYC)."]}